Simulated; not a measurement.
{"formula": "V2WTe6", "space_group": "C2/m", "property": "plasma frequency and Fermi velocity", "method": {"name": "r²SCAN+rVV10", "program": "The DFT code and BoltzTraP2 26.3.1", "known_error": "In our tests on 28 metals, its plasma frequencies missed the measured ones by 13% in the median and were mostly too high, most of all in the magnets Fe and FeSn, at 1.7 and 2.6 times the measured."}, "notes": ["BoltzTraP2 interpolated the bands from 5294 irreducible k-points. The sums over the Fermi surface are at 300 K, without spin–orbit coupling. The plasma frequency is Drude's, unscreened. All electrons are taken to have one mean free path λ, which isn't calculated. Correlations that make electrons heavier are left out.", "These are the figures of the magnetic order that is given, and can change much with that order.", "The remaining notes are on the crystal's structure and ground state.", "r²SCAN+rVV10 can give a metal moments that are too large, or that the real one lacks, and can choose the wrong order."], "caution": "Some of these results are doubtful; see the notes after them.", "structure": {"cell": {"a": 17.418, "b": 3.586, "c": 8.135, "beta": 112.78}, "sites": [["V", "4i", 0.3459, 0, 0.6939], ["W", "2a", 0, 0, 0], ["Te", "4i", 0.1681, 0, 0.0767], ["Te", "4i", 0.1719, 0, 0.5712], ["Te", "4i", 0.4956, 0, 0.2522]], "relaxed_in": "r²SCAN+rVV10", "starting_structure": "a guess, made by putting other elements into a known structure and scaling its cell"}, "values": {"plasma_frequency_eV": 0.64, "rms_fermi_velocity_1e5_m_per_s": 1.89, "resistivity_times_mean_free_path_1e-16_ohm_m2": 242, "lowest_plasma_frequency_eV": 0.34, "highest_plasma_frequency_eV": 0.77, "resistivity_times_mean_free_path_along_best_axis_1e-16_ohm_m2": 174, "resistivity_times_mean_free_path_along_worst_axis_1e-16_ohm_m2": 727}, "ground_state": {"method": "r²SCAN+rVV10", "program": "dft", "energy_above_hull_meV_per_atom": 131, "magnetic_order": "antiferromagnetic"}, "notes_on_the_results": {"notes": ["The plasma frequency is 0.77 eV along b, 0.72 at 29° from the normal to the ab plane and 0.34 at 9° from [10−1], with a root mean square of 0.64. On their own k-mesh, these sums have 0.11 states per eV and atom at the Fermi level.", "The resistivity times λ is 174 × 10⁻¹⁶ Ω m² along b, 189 at 29° from the normal to the ab plane and 727 at 9° from [10−1], with a harmonic mean of 242.", "In this method it has few carriers, whose number rests on a slight overlap of the bands, so these figures are only rough.", "The remaining notes are on the crystal's structure and ground state.", "The ground state's bands, in r²SCAN+rVV10, touch or overlap only slightly, and that functional can close a real gap."]}, "run_times": {"this_property": ["r²SCAN+rVV10 single point with band energies, 15 runs (9 atoms, 405 k-points, spin-polarised): from 45 s (bands at 112 k-points) to 1.9 min (bands at 898 k-points) on 16 vCPUs (AMD EPYC), summing to 21 min.", "BoltzTraP2, band interpolation and Boltzmann transport, 4 runs (9 atoms, 8 bands): from 2 s (112 irreducible k-points) to 15 s (1,796 irreducible k-points) on 4 vCPUs (AMD EPYC), summing to 26 s.", "BoltzTraP2, band interpolation and Boltzmann transport (9 atoms, 8 bands, 5,294 irreducible k-points): 71 s on 32 vCPUs (AMD EPYC).", "Together these used 6.4 vCPU-hours."]}}